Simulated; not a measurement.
{"formula": "Cd[B(OH)4]2·2H2O", "space_group": "P2/c", "property": "effective masses", "method": {"name": "r²SCAN+rVV10 without spin–orbit coupling or phonons, as the bare bands' conductivity masses, averaged over each edge's carriers at 300 K", "program": "The DFT code and BoltzTraP2 26.3.1", "known_error": "We have no test on bands as narrow as its holes', whose masses depend strongly on the functional, and whose real carriers often hop as small polarons, while in our tests the electrons' masses of 12 semiconductors were 8% off HSE06's."}, "notes": ["A carrier's mass is the harmonic mean over directions.", "The distance to the next band is the least at one k-point, among the states within 0.1 eV of the edge.", "The remaining notes are on the crystal's structure and ground state.", "The gap in r²SCAN+rVV10 is typically 20 to 30% too narrow, by our tests."], "structure": {"cell": {"a": 7.73, "b": 6.457, "c": 7.932, "beta": 106.07}, "sites": [["Cd", "2e", 0, 0.0291, 0.25], ["H", "4g", 0.0932, 0.3391, 0.0087], ["H", "4g", 0.2145, 0.4774, 0.2476], ["H", "4g", 0.3448, 0.1598, 0.8085], ["H", "4g", 0.344, 0.2244, 0.4103], ["H", "4g", 0.3775, 0.3295, 0.0811], ["H", "4g", 0.382, 0.0893, 0.1008], ["B", "4g", 0.1825, 0.2726, 0.573], ["O", "4g", 0.0109, 0.2261, 0.9551], ["O", "4g", 0.2157, 0.2532, 0.3994], ["O", "4g", 0.2342, 0.4821, 0.6359], ["O", "4g", 0.2777, 0.1095, 0.6924], ["O", "4g", 0.4293, 0.2041, 0.0443]], "relaxed_in": "r²SCAN+rVV10", "starting_structure": "a guess, made by putting other elements into another crystal's structure, and relaxing or resizing it with learned potentials"}, "values": {"electron_mass_mₑ": 0.54, "electron_masses_by_direction_mₑ": {"at 5° from c": 0.51, "along b": 0.53, "at 5° from the normal to the bc plane": 0.59}, "electron_density_of_states_mass_mₑ": 0.54, "effective_density_of_conduction_states_at_300_K_per_cm3": 9.9e+18, "conduction_bottom_at": "Γ", "distance_to_the_next_conduction_band_eV": 1.95, "hole_mass_mₑ": 5.9, "hole_masses_by_direction_mₑ": {"at 4° from [101]": 4.8, "along b": 5.3, "at 3° from [10−1]": 9.4}, "hole_density_of_states_mass_mₑ": 8.9, "effective_density_of_valence_states_at_300_K_per_cm3": 6.6e+20, "valence_top_at": "Γ", "distance_to_the_next_valence_band_eV": 0.0}, "ground_state": {"method": "r²SCAN+rVV10", "program": "dft", "energy_above_hull_meV_per_atom": 0, "magnetic_order": "none"}, "run_times": {"this_property": ["r²SCAN+rVV10 single point with band energies, 6 runs (50 atoms, 24 k-points): from 6 s (bands at 1 k-point) to 40 s (bands at 320 k-points) on 16 vCPUs, summing to 2.8 min.", "BoltzTraP2, band interpolation and Boltzmann transport (50 atoms, 11 bands, 561 irreducible k-points): 7 s on 4 vCPUs (AMD EPYC).", "Together these used 44 vCPU-minutes."]}}